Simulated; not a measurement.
{"material": "Pnma BaH₂(001) on I-42d AgInS₂(101)", "family": "junctions of semiconductors and insulators", "design": {"substrate": "AgInS2", "film": "BaH2", "fit": 1}, "method": "One abrupt interface between two stoichiometric slabs in vacuum, at 0 K, with the film strained to the substrate. Indices are on the axes of each space group's standard setting. Each crystal was relaxed beforehand in r²SCAN+rVV10 in VASP. The learned potential PET-MAD ranked its faces and endings, and with D3 chose the arrangement, and but for magnetic metals and some other magnets set the film's thinning and inner displacements and each slab's far face, which DFT holds as they are. r²SCAN+rVV10 in our DFT code (PAW, 480 eV, dipole correction) relaxed up to 6 Å on each side of the interface, and the same atoms of each slab alone, for up to three pairs of endings. The values are those of the pair with the highest work of separation less the cost of its two cuts, which is the potential's less what the bare slabs gain in DFT. Band edges are those of the unstrained bulk crystals in HSE06, plus any spin–orbit shift from r²SCAN in VASP, lined up by the atoms' potentials in each slab's middle, and followed to the interface along any field there.", "check_against_measurements": {"summary": "The valence offsets were compared with published measurements on 103 pairs, whatever face was measured, and the conduction offsets on 40, many of them derived from measured gaps. They were 0.91 and 0.93 eV off (root mean square). Half of the valence offsets were within 0.38 eV, but 19 missed by over 1 eV, and the worst by 3.9 eV. Sorted afterwards, those with a face that is said to be made neutral by a partly filled plane, or with a warning of a field, did no better than predicting no change, and those with a gap of over 6 eV were about 1.2 eV off. The work and the dipole are unchecked. About a fifth of the library was added after this comparison: most of its magnets, ordered alloys and semimetals, every crystal of over 24 atoms, and those with Pr, Nd or a noble gas.", "properties": {"valence offset": {"bar": "missed, with a mean error in a change of 0.92 eV, against a bar of 0.35 and 1.76 for predicting no change", "least_change_taken_as_resolved": "0.95 eV"}, "conduction offset": {"bar": "missed, with a mean error in a change of 0.70 eV, against a bar of 0.35 and 1.42 for predicting no change", "least_change_taken_as_resolved": "0.95 eV"}}}, "known_limit": "Our DFT code often warns that a k-mesh, which is shifted off Γ, lacks the crystal's symmetry. For 107 bulk crystals with that warning, the HSE06 gaps were within 0.1 eV of VASP's. Its effect on the slabs is untested.", "warnings": ["Nothing tests how far the two crystals would react in time, or whether this interface could be grown. Other faces, endings or oxygen contents can give very different values."], "caution": "Some of these results are doubtful; see the notes after them.", "substrate": {"formula": "AgInS2", "space_group": "I-42d", "lattice_lengths_A": [5.877, 5.877, 11.228], "face": "(101)", "cells_in_the_ending": 1, "outer_planes_before_relaxing": "S, In at 0.6 Å, S at 1.2 Å, In at 1.9 Å", "on_the_relaxed_bare_face": "each element's outermost atom lies at a depth of 0.0 Å for S, 1.2 Å for In and 3.0 Å for Ag", "hse06_gap_eV": 1.45, "r2scan_rvv10_gap_without_spin_orbit_coupling_eV": 0.78, "spin_orbit_coupling_included": true, "bare_ionisation_energy_eV": 6.42, "bare_electron_affinity_eV": 4.97}, "film": {"formula": "BaH2", "space_group": "Pnma", "lattice_lengths_A": [6.746, 4.127, 7.827], "face": "(001)", "cells_in_the_ending": 1, "outer_planes_before_relaxing": "H, Ba at 0.5 Å, H at 0.9 Å, H at 2.0 Å", "on_the_relaxed_bare_face": "each element's outermost atom lies at a depth of 0.0 Å for H and 0.2 Å for Ba", "note": "The lattice lengths are the unstrained crystal's, and the bare levels the strained film's.", "hse06_gap_eV": 3.88, "r2scan_rvv10_gap_without_spin_orbit_coupling_eV": 3.29, "spin_orbit_coupling_included": true, "bare_ionisation_energy_eV": 4.43, "bare_electron_affinity_eV": 0.54}, "fit": "4 cells of BaH₂(001) on 3 of AgInS₂(101), with [100] along [11-1], in 111.7 Å² and 240 atoms; the film is strained by +3.8% and −3.4% in the plane and +0.1% along its normal", "values": {"valence_offset_eV": -0.33, "conduction_offset_eV": 2.1, "work_of_separation_J_per_m2": 0.98, "shortest_distance_across_A": 1.76, "interface_dipole_eV": -2.32, "alignment": "straddling (type I), with the lower conduction edge in AgInS₂ and the higher valence edge in AgInS₂"}, "standard_errors": {}, "definitions": {"valence_offset_eV": "The film's valence edge less the substrate's.", "conduction_offset_eV": "The film's conduction edge less the substrate's.", "work_of_separation_J_per_m2": "The energy to part the interface into two relaxed slabs, with the film still strained.", "shortest_distance_across_A": "The shortest distance between an atom of the substrate and one of the film.", "interface_dipole_eV": "How far joining raises the film's levels against the substrate's, from where a common vacuum level puts them."}, "search": ["the learned potential PET-MAD, with D3's dispersion, relaxed 32 placings of 2 pairs of endings, and has a work of separation of 0.98 J/m² for this one", "AgInS₂ ends, before relaxing and in one cell of its face, in S, In at 0.6 Å, S at 1.2 Å, In at 1.9 Å", "BaH₂ ends, before relaxing and in one cell of its face, in H, Ba at 0.5 Å, H at 0.9 Å, H at 2.0 Å"], "other_endings": ["in the same DFT with AgInS₂ ending in Ag, S at 0.7 Å, Ag at 1.3 Å, S at 2.0 Å, which ranks 0.09 J/m² behind: valence offset −0.60 eV, conduction offset +1.83 eV, dipole −2.43 eV and work of separation 0.89 J/m², with a bare ionisation energy of 6.26 eV for AgInS₂ and H–Ag nearest across (its joined cell's furthest atom, of H, moved 1.95 Å; less sure, for a rearranged joined cell)"], "bonding": "shortest distance across 1.76 Å (H–In, the film's atom first); contacts within 1.17 times their covalent radii and 0.7 Å of both atoms' shortest: H–In 2.7 per nm² at 1.76–1.81 Å, Ba–S 8.1 per nm² at 3.07–3.58 Å", "structure": {"cell_A": [[-2.938, 6.336, 0.0], [-14.692, -6.336, 0.0], [0.0, 0.0, 57.6]], "symbols": "Ag S Ag S In S In S Ag S Ag S In S In S Ag S Ag S In S In S Ag S Ag S In S In S Ag S Ag S In S In S Ag S Ag S In S In S Ag S Ag S In S In S Ag S Ag S In S In S Ag S Ag S In S In S Ag S Ag S In S In S Ag S Ag S In S In S Ag S Ag S In S In S Ag S Ag S In S In S Ag S Ag S In S In S Ag S Ag S In S In S H Ba H H Ba H H Ba H H Ba H H Ba H H Ba H H Ba H H Ba H H Ba H H Ba H H Ba H H Ba H H Ba H H Ba H H Ba H H Ba H H Ba H H Ba H H Ba H H Ba H H Ba H H Ba H H Ba H H Ba H H Ba H H Ba H H Ba H H Ba H H Ba H H Ba H H Ba H H Ba H H Ba H H Ba H H Ba H H Ba H H Ba H H Ba H H Ba H H Ba H", "substrate_atoms": 120, "positions_from_the_learned_potential_A": [[-5.77, -0.43, 7.33], [-9.9, 1.02, 6.72], [-5.59, 2.36, 8.07], [-4.55, 4.72, 8.45], [-8.9, 0.43, 8.86], [-7.46, 2.31, 9.66], [-5.88, -2.05, 10.3], [-4.39, -0.17, 10.87], [-5.88, 1.77, 11.58], [-4.35, 3.7, 12.24], [-2.94, -0.72, 12.89], [-7.35, 1.24, 13.59], [-8.82, 3.13, 14.19], [-4.47, -1.28, 14.84], [-5.88, 0.65, 15.49], [-10.28, 2.54, 16.09], [-5.88, 4.5, 16.79], [-7.29, 0.09, 17.44], [-8.82, 2.01, 18.09], [-7.35, 3.96, 18.8], [-5.88, -0.48, 19.4], [-10.34, 1.45, 20.05], [-5.88, 3.37, 20.7], [-4.41, 5.27, 21.29], [-8.82, 0.89, 22.0], [-7.29, 2.81, 22.65], [-5.88, -1.6, 23.3], [-10.28, 0.35, 24.0], [-5.88, 2.25, 24.6], [-4.47, 4.17, 25.25], [-2.94, -0.24, 25.9], [-7.3, 1.61, 26.55], [-8.6, 3.7, 27.02], [-4.44, -0.59, 27.87], [-6.08, 1.21, 28.84], [-10.11, 3.07, 29.1], [-3.04, -1.2, 29.8], [-7.54, 0.38, 30.73], [-8.83, 2.55, 31.12], [-7.14, 4.22, 31.78], [-2.83, 5.9, 7.33], [-4.02, 1.02, 6.72], [-14.4, -3.98, 8.07], [-13.36, -1.62, 8.45], [-3.02, 0.43, 8.86], [-1.59, 2.31, 9.66], [-2.94, 4.29, 10.3], [-16.14, -0.17, 10.87], [-14.69, -4.56, 11.58], [-13.16, -2.64, 12.24], [-14.69, -0.72, 12.89], [-1.47, 1.24, 13.59], [-2.94, 3.13, 14.19], [-16.22, -1.28, 14.84], [-14.69, -5.69, 15.49], [-4.41, 2.54, 16.09], [-14.69, -1.84, 16.79], [-1.41, 0.09, 17.44], [-2.94, 2.01, 18.09], [-16.16, -2.37, 18.8], [-2.94, 5.86, 19.4], [-4.47, 1.45, 20.05], [-14.69, -2.96, 20.7], [-13.22, -1.07, 21.29], [-2.94, 0.89, 22.0], [-1.41, 2.81, 22.65], [-2.94, 4.74, 23.3], [-4.41, 0.35, 24.0], [-14.69, -4.09, 24.6], [-13.28, -2.16, 25.25], [-14.69, -0.24, 25.9], [-1.36, 1.54, 26.57], [-2.77, 3.55, 27.0], [-16.06, -0.86, 27.86], [-14.91, -5.54, 28.78], [-4.56, 3.28, 28.92], [-14.44, -1.61, 29.54], [-1.79, 0.73, 30.76], [-3.0, 2.93, 30.72], [-15.98, -1.77, 31.45], [-11.65, -0.43, 7.33], [-12.84, -5.32, 6.72], [-11.46, 2.36, 8.07], [-7.49, -1.62, 8.45], [-14.78, 0.43, 8.86], [-10.4, -4.02, 9.66], [-11.75, -2.05, 10.3], [-10.26, -0.17, 10.87], [-11.75, 1.77, 11.58], [-7.29, -2.64, 12.24], [-8.82, -0.72, 12.89], [-13.22, 1.24, 13.59], [-11.75, -3.2, 14.19], [-10.34, -1.28, 14.84], [-11.75, 0.65, 15.49], [-13.22, -3.79, 16.09], [-8.82, -1.84, 16.79], [-13.16, 0.09, 17.44], [-11.75, -4.33, 18.09], [-10.28, -2.37, 18.8], [-11.75, -0.48, 19.4], [-13.28, -4.89, 20.05], [-8.82, -2.96, 20.7], [-7.35, -1.07, 21.29], [-14.69, 0.89, 22.0], [-10.22, -3.53, 22.65], [-11.75, -1.6, 23.3], [-16.16, 0.35, 24.0], [-11.75, 2.25, 24.6], [-7.41, -2.16, 25.25], [-8.82, -0.24, 25.9], [-13.17, 1.61, 26.53], [-11.72, -2.74, 27.13], [-10.22, -0.83, 27.85], [-11.7, 1.17, 28.55], [-13.15, -3.65, 29.06], [-8.84, -1.57, 29.73], [-13.01, 0.18, 30.49], [-11.71, -4.39, 30.94], [-10.28, -2.45, 31.53], [-13.65, -0.23, 50.88], [-12.44, 1.98, 50.74], [-10.58, -2.02, 50.54], [-11.67, -4.42, 49.35], [-12.78, -2.03, 49.06], [-11.83, 0.67, 48.49], [-10.33, -2.54, 47.39], [-14.23, 1.12, 46.92], [-13.13, -1.28, 46.57], [-12.11, 1.28, 45.47], [-11.01, -1.13, 45.11], [-11.97, -3.78, 44.63], [-13.44, -0.61, 43.5], [-12.48, 2.04, 43.02], [-10.64, -1.89, 42.67], [-11.66, -4.46, 41.55], [-12.76, -2.06, 41.19], [-11.8, 0.6, 40.71], [-10.33, -2.57, 39.58], [-14.23, 1.11, 39.1], [-13.13, -1.29, 38.75], [-12.1, 1.3, 37.69], [-11.04, -1.09, 37.27], [-11.91, -3.85, 36.9], [-13.41, -0.44, 35.83], [-12.48, 2.15, 35.26], [-10.84, -1.98, 34.83], [-12.58, -4.53, 32.49], [-12.97, -1.68, 33.27], [-11.71, 0.4, 33.65], [-9.98, 1.35, 50.88], [-8.77, 3.56, 50.74], [-6.91, -0.44, 50.54], [-8.0, -2.83, 49.35], [-9.1, -0.45, 49.06], [-8.16, 2.25, 48.49], [-6.66, -0.96, 47.39], [-10.56, 2.7, 46.92], [-9.46, 0.31, 46.57], [-8.44, 2.86, 45.47], [-7.34, 0.46, 45.11], [-8.3, -2.2, 44.63], [-9.77, 0.97, 43.5], [-8.81, 3.63, 43.02], [-6.97, -0.31, 42.67], [-7.99, -2.88, 41.55], [-9.09, -0.47, 41.19], [-8.13, 2.18, 40.71], [-6.66, -0.98, 39.58], [-10.56, 2.69, 39.1], [-9.46, 0.29, 38.75], [-8.43, 2.86, 37.65], [-7.33, 0.49, 37.24], [-8.29, -2.16, 36.9], [-9.73, 1.01, 35.8], [-8.89, 3.71, 35.21], [-6.99, -0.18, 34.72], [-8.12, -2.53, 34.1], [-9.26, -0.38, 33.5], [-9.57, 2.19, 32.69], [-6.3, 2.94, 50.88], [-5.1, 5.15, 50.74], [-3.24, 1.15, 50.54], [-4.32, -1.25, 49.35], [-5.43, 1.14, 49.06], [-4.49, 3.83, 48.49], [-2.99, 0.63, 47.39], [-6.88, 4.29, 46.92], [-5.79, 1.89, 46.57], [-4.76, 4.44, 45.47], [-3.67, 2.04, 45.11], [-4.62, -0.61, 44.63], [-6.1, 2.56, 43.5], [-5.13, 5.21, 43.02], [-3.29, 1.27, 42.67], [-4.31, -1.29, 41.55], [-5.42, 1.11, 41.19], [-4.46, 3.77, 40.71], [-2.98, 0.6, 39.58], [-6.88, 4.28, 39.1], [-5.78, 1.88, 38.75], [-4.79, 4.42, 37.66], [-3.68, 2.01, 37.26], [-4.68, -0.62, 37.0], [-6.1, 2.49, 35.48], [-5.17, 5.12, 35.19], [-3.31, 1.2, 34.79], [-4.46, -1.0, 34.35], [-5.28, 0.81, 33.06], [-3.82, 2.85, 32.36], [-2.63, 4.52, 50.88], [-16.11, 0.39, 50.74], [-14.26, -3.6, 50.54], [-0.65, 0.34, 49.35], [-1.76, 2.72, 49.06], [-15.51, -0.92, 48.49], [-14.0, -4.12, 47.39], [-3.21, 5.87, 46.92], [-2.11, 3.48, 46.57], [-15.78, -0.31, 45.47], [-14.68, -2.71, 45.11], [-0.95, 0.97, 44.63], [-2.42, 4.14, 43.5], [-16.15, 0.46, 43.02], [-14.31, -3.48, 42.67], [-0.64, 0.29, 41.55], [-1.74, 2.69, 41.19], [-15.47, -0.99, 40.71], [-14.0, -4.15, 39.58], [-3.21, 5.86, 39.1], [-2.11, 3.46, 38.75], [-15.79, -0.35, 37.73], [-14.63, -2.67, 37.12], [-0.96, 1.0, 36.71], [-2.54, 4.0, 35.83], [-16.09, 0.28, 35.3], [-13.78, -3.7, 34.8], [-0.55, 0.11, 33.96], [-1.4, 2.46, 33.75], [-15.07, -1.8, 34.55]], "relaxed_positions_A": [[-5.77, -0.43, 7.33], [-9.9, 1.02, 6.72], [-5.59, 2.36, 8.07], [-4.55, 4.72, 8.45], [-8.9, 0.43, 8.86], [-7.46, 2.31, 9.66], [-5.88, -2.05, 10.3], [-4.39, -0.17, 10.87], [-5.88, 1.77, 11.58], [-4.35, 3.7, 12.24], [-2.94, -0.72, 12.89], [-7.35, 1.24, 13.59], [-8.82, 3.13, 14.19], [-4.47, -1.28, 14.84], [-5.88, 0.65, 15.49], [-10.28, 2.54, 16.09], [-5.88, 4.5, 16.79], [-7.29, 0.09, 17.44], [-8.82, 2.01, 18.09], [-7.35, 3.96, 18.8], [-5.88, -0.48, 19.4], [-10.34, 1.45, 20.05], [-5.88, 3.37, 20.7], [-4.41, 5.27, 21.29], [-8.82, 0.89, 22.0], [-7.29, 2.81, 22.65], [-5.88, -1.6, 23.3], [-10.28, 0.35, 24.0], [-5.88, 2.25, 24.6], [-4.47, 4.17, 25.25], [-2.94, -0.24, 25.9], [-7.32, 1.63, 26.52], [-8.66, 3.69, 27.11], [-4.45, -0.6, 27.84], [-6.1, 1.2, 28.79], [-10.16, 3.06, 29.11], [-3.08, -1.22, 29.8], [-7.53, 0.4, 30.72], [-8.86, 2.54, 31.13], [-7.18, 4.23, 31.77], [-2.83, 5.9, 7.33], [-4.02, 1.02, 6.72], [-14.4, -3.98, 8.07], [-13.36, -1.62, 8.45], [-3.02, 0.43, 8.86], [-1.59, 2.31, 9.66], [-2.94, 4.29, 10.3], [-16.14, -0.17, 10.87], [-14.69, -4.56, 11.58], [-13.16, -2.64, 12.24], [-14.69, -0.72, 12.89], [-1.47, 1.24, 13.59], [-2.94, 3.13, 14.19], [-16.22, -1.28, 14.84], [-14.69, -5.69, 15.49], [-4.41, 2.54, 16.09], [-14.69, -1.84, 16.79], [-1.41, 0.09, 17.44], [-2.94, 2.01, 18.09], [-16.16, -2.37, 18.8], [-2.94, 5.86, 19.4], [-4.47, 1.45, 20.05], [-14.69, -2.96, 20.7], [-13.22, -1.07, 21.29], [-2.94, 0.89, 22.0], [-1.41, 2.81, 22.65], [-2.94, 4.74, 23.3], [-4.41, 0.35, 24.0], [-14.69, -4.09, 24.6], [-13.28, -2.16, 25.25], [-14.69, -0.24, 25.9], [-1.38, 1.56, 26.55], [-2.8, 3.55, 27.06], [-16.08, -0.84, 27.84], [-14.9, -5.49, 28.78], [-4.58, 3.27, 28.93], [-14.49, -1.59, 29.58], [-1.81, 0.72, 30.71], [-3.04, 2.91, 30.76], [-16.03, -1.8, 31.47], [-11.65, -0.43, 7.33], [-12.84, -5.32, 6.72], [-11.46, 2.36, 8.07], [-7.49, -1.62, 8.45], [-14.78, 0.43, 8.86], [-10.4, -4.02, 9.66], [-11.75, -2.05, 10.3], [-10.26, -0.17, 10.87], [-11.75, 1.77, 11.58], [-7.29, -2.64, 12.24], [-8.82, -0.72, 12.89], [-13.22, 1.24, 13.59], [-11.75, -3.2, 14.19], [-10.34, -1.28, 14.84], [-11.75, 0.65, 15.49], [-13.22, -3.79, 16.09], [-8.82, -1.84, 16.79], [-13.16, 0.09, 17.44], [-11.75, -4.33, 18.09], [-10.28, -2.37, 18.8], [-11.75, -0.48, 19.4], [-13.28, -4.89, 20.05], [-8.82, -2.96, 20.7], [-7.35, -1.07, 21.29], [-14.69, 0.89, 22.0], [-10.22, -3.53, 22.65], [-11.75, -1.6, 23.3], [-16.16, 0.35, 24.0], [-11.75, 2.25, 24.6], [-7.41, -2.16, 25.25], [-8.82, -0.24, 25.9], [-13.17, 1.61, 26.52], [-11.69, -2.75, 27.15], [-10.22, -0.82, 27.84], [-11.72, 1.14, 28.58], [-13.17, -3.6, 29.04], [-8.85, -1.53, 29.75], [-13.08, 0.22, 30.5], [-11.74, -4.32, 30.95], [-10.33, -2.36, 31.51], [-13.64, -0.24, 50.99], [-12.43, 1.97, 50.84], [-10.57, -2.03, 50.65], [-11.65, -4.43, 49.45], [-12.76, -2.04, 49.17], [-11.82, 0.65, 48.59], [-10.32, -2.55, 47.5], [-14.22, 1.11, 47.02], [-13.12, -1.29, 46.67], [-12.09, 1.26, 45.57], [-11.0, -1.14, 45.21], [-11.95, -3.79, 44.73], [-13.43, -0.62, 43.6], [-12.46, 2.03, 43.12], [-10.63, -1.91, 42.77], [-11.64, -4.47, 41.65], [-12.75, -2.07, 41.29], [-11.79, 0.59, 40.81], [-10.32, -2.58, 39.69], [-14.21, 1.1, 39.21], [-13.11, -1.3, 38.85], [-12.09, 1.3, 37.74], [-11.03, -1.1, 37.36], [-11.93, -3.84, 36.97], [-13.4, -0.44, 35.88], [-12.48, 2.15, 35.36], [-10.87, -1.99, 34.86], [-12.65, -4.48, 32.48], [-12.99, -1.64, 33.35], [-11.7, 0.44, 33.71], [-9.96, 1.34, 50.99], [-8.75, 3.55, 50.84], [-6.9, -0.45, 50.65], [-7.98, -2.84, 49.45], [-9.09, -0.46, 49.17], [-8.14, 2.24, 48.59], [-6.64, -0.97, 47.5], [-10.54, 2.69, 47.02], [-9.44, 0.3, 46.67], [-8.42, 2.85, 45.57], [-7.32, 0.45, 45.21], [-8.28, -2.21, 44.73], [-9.75, 0.96, 43.6], [-8.79, 3.61, 43.12], [-6.95, -0.32, 42.77], [-7.97, -2.89, 41.65], [-9.07, -0.49, 41.29], [-8.11, 2.17, 40.81], [-6.64, -1.0, 39.69], [-10.54, 2.68, 39.21], [-9.44, 0.28, 38.85], [-8.42, 2.85, 37.72], [-7.32, 0.48, 37.36], [-8.3, -2.15, 36.91], [-9.74, 1.02, 35.87], [-8.87, 3.69, 35.34], [-7.0, -0.19, 34.81], [-8.08, -2.57, 34.09], [-9.26, -0.4, 33.61], [-9.66, 2.19, 32.67], [-6.29, 2.93, 50.99], [-5.08, 5.13, 50.84], [-3.22, 1.14, 50.65], [-4.31, -1.26, 49.45], [-5.41, 1.13, 49.17], [-4.47, 3.82, 48.59], [-2.97, 0.62, 47.5], [-6.87, 4.27, 47.02], [-5.77, 1.88, 46.67], [-4.75, 4.43, 45.57], [-3.65, 2.03, 45.21], [-4.61, -0.62, 44.73], [-6.08, 2.54, 43.6], [-5.12, 5.2, 43.12], [-3.28, 1.26, 42.77], [-4.3, -1.3, 41.65], [-5.4, 1.1, 41.29], [-4.44, 3.75, 40.81], [-2.97, 0.59, 39.69], [-6.87, 4.27, 39.21], [-5.77, 1.86, 38.85], [-4.77, 4.41, 37.7], [-3.66, 1.99, 37.35], [-4.67, -0.64, 37.02], [-6.12, 2.47, 35.46], [-5.15, 5.09, 35.26], [-3.32, 1.19, 34.8], [-4.44, -1.04, 34.39], [-5.31, 0.79, 33.19], [-3.88, 2.84, 32.36], [-2.62, 4.51, 50.99], [-16.1, 0.38, 50.84], [-14.24, -3.62, 50.65], [-0.63, 0.33, 49.45], [-1.74, 2.71, 49.17], [-15.49, -0.93, 48.59], [-13.99, -4.14, 47.5], [-3.2, 5.86, 47.02], [-2.1, 3.46, 46.67], [-15.77, -0.32, 45.57], [-14.67, -2.72, 45.21], [-0.94, 0.96, 44.73], [-2.41, 4.13, 43.6], [-16.14, 0.45, 43.12], [-14.3, -3.49, 42.77], [-0.63, 0.28, 41.65], [-1.73, 2.68, 41.29], [-15.46, -1.0, 40.81], [-13.99, -4.16, 39.69], [-3.2, 5.85, 39.21], [-2.1, 3.45, 38.85], [-15.78, -0.38, 37.8], [-14.61, -2.7, 37.23], [-0.95, 1.01, 36.7], [-2.53, 3.95, 35.86], [-16.08, 0.28, 35.41], [-13.72, -3.68, 34.81], [-0.5, 0.05, 33.97], [-1.38, 2.43, 33.82], [-15.09, -1.8, 34.61]], "largest_force_eV_per_A": 0.058}, "notes_on_the_results": {"warnings": ["The joined cell has rearranged, moving an atom of H in BaH₂ by 1.9 Å, and another search could end elsewhere.", "The crystals have begun to react or mix, and the values include that. These atoms have lost at least half of their shortest bonds to their own crystal, and are bonded to the other: 1 H of BaH₂ (from Ba to In)."]}, "run_times": ["structure search with the learned potential PET-MAD and D3 (240 atoms): 644 s on 16 vCPUs (AMD EPYC).", "r²SCAN+rVV10 potentials and edges of a bulk crystal in our DFT code, 2 runs (8 to 12 atoms): 6 to 7 s each on 16 vCPUs (AMD EPYC).", "HSE06 band edges of a bulk crystal in our DFT code, 2 runs (8 to 12 atoms): 14 to 20 s each on 16 vCPUs (AMD EPYC, Intel Xeon).", "r²SCAN+rVV10 relaxation of a slab in our DFT code, 5 runs (120 to 240 atoms): 75 to 1,911 s each on 16 vCPUs (AMD EPYC, Intel Xeon).", "r²SCAN+rVV10 single point of a slab in our DFT code, 5 runs (120 to 240 atoms): 46 to 470 s each on 16 vCPUs (AMD EPYC)."]}